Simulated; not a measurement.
{"material": "Pm-3m YAg(110) on Fd-3m C(110)", "family": "metals on semiconductors and insulators", "design": {"substrate": "C", "film": "YAg", "fit": 1}, "method": "One abrupt interface between two stoichiometric slabs in vacuum, at 0 K, with the film strained to the substrate. Indices are on the axes of each space group's standard setting. Each crystal was relaxed beforehand in r²SCAN+rVV10 in VASP. The learned potential PET-MAD ranked its faces and endings, and with D3 chose the arrangement, and but for magnetic metals and some other magnets set the film's thinning and inner displacements and each slab's far face, which DFT holds as they are. r²SCAN+rVV10 in our DFT code (PAW, 480 eV, dipole correction) relaxed up to 6 Å on each side of the interface, and the same atoms of each slab alone, for up to three pairs of endings. The values are those of the pair with the highest work of separation less the cost of its two cuts, which is the potential's less what the bare slabs gain in DFT. A bare slab of diamond, Si, Ge or SiC is then run again, as a single point, from alternating spins on its atoms that lack a fourth neighbour. If that lowers it by over 0.02 J/m², the joined cell is run from the same start. A cell that spin lowers by over 0.005 J/m², and leaves with a force of over 0.3 eV/Å, is relaxed again with it, and each cell's lowest state counts. That is done for the first pair of endings, and for any other that trails it by less than the first's bare slabs gain plus 0.15 J/m², and their ranking then counts each joined cell's gain too. Band edges are those of the unstrained bulk crystals in HSE06, plus any spin–orbit shift, lined up by the atoms' potentials in each slab's middle, and followed to the interface along any field there.", "check_against_measurements": {"summary": "The barriers were compared with published measurements on 249 pairs, whatever face was measured and with a pair's two barriers related by its measured gap, and were 0.45 eV off for electrons and 0.53 for holes (root mean square), with the largest misses on wide gaps. Their differences between two substrates under one metal beat predicting none, though for electrons only narrowly without the gaps of over 5 eV, but those between two metals on one substrate didn't: they were 0.44 eV off against 0.38, though 70% of those measured at 0.2 eV or more had the right sign. The works were compared with those of 62 pairs, mostly from liquid drops on ceramics or glass and then raised by 28% (the median by which the solid metals' calculated surface energies exceed their liquids' measured surface tensions), and were 0.76 J/m² too high on average, most of all on nitrides, SiC and diamond, and their differences were worse than predicting none (1.04 against 0.54 J/m²). The dipole is unchecked. Where two metals' barriers were calculated to differ by 0.65 eV or more, the measured difference was typically a third of that, so a ranking of metals is the calculation's, and may not hold in real contacts. The 25 electron barriers that were calculated at 0.6 eV or less, with 1.5 eV or more for holes, were 0.5 eV too low on average. About a fifth of the library was added after this comparison: most of its magnets, ordered alloys and semimetals, every crystal of over 24 atoms, and those with Pr, Nd or a noble gas. Eleven electron barriers with those metals, seven of them Cr's, were then 0.77 eV off, or 0.43 without Cr on BN, which was 2.2 eV too low. Three more were stopped unfinished.", "properties": {"electron barrier": {"bar": "missed, with an error in a change of substrate of 0.63 eV, against a bar of 0.40 and 1.31 for predicting no change", "least_change_taken_as_resolved": "0.65 eV"}, "hole barrier": {"bar": "missed, with an error in a change of substrate of 0.80 eV, against a bar of 0.40 and 1.71 for predicting no change", "least_change_taken_as_resolved": "0.8 eV"}}, "failed": {"a barrier's change between two metals on one substrate": "an error of 0.44 eV, against a bar of 0.40 and 0.38 for predicting no change", "work of separation": "an error in a change of 1.04 J/m², against a bar of 0.45 and 0.54 for predicting no change"}}, "known_limit": "Against measurements of liquid metals on crystals with a gap, this method's works of separation did worse than predicting no change. They are those of ideal, clean faces, and can be many times the measured ones, above all on diamond, SiC and nitrides. Our DFT code often warns that a k-mesh, which is shifted off Γ, lacks the crystal's symmetry. For 107 bulk crystals with that warning, the HSE06 gaps were within 0.1 eV of VASP's. Its effect on the slabs is untested.", "warnings": ["Nothing tests how far the two crystals would react in time, or whether this interface could be grown. Other faces, endings or oxygen contents can give very different values."], "caution": "Some of these results are doubtful; see the notes after them.", "substrate": {"formula": "C", "space_group": "Fd-3m", "lattice_lengths_A": [3.559, 3.559, 3.559], "face": "(110)", "cells_in_the_ending": 1, "outer_planes_before_relaxing": "C₂, C₂ at 1.3 Å, C₂ at 2.5 Å", "hse06_gap_eV": 5.3, "r2scan_rvv10_gap_without_spin_orbit_coupling_eV": 4.34, "spin_orbit_coupling_included": false, "bare_ionisation_energy_eV": 6.66, "bare_electron_affinity_eV": 1.35}, "film": {"formula": "YAg", "space_group": "Pm-3m", "lattice_lengths_A": [3.61, 3.61, 3.61], "face": "(110)", "cells_in_the_ending": 1, "outer_planes_before_relaxing": "YAg, YAg at 2.6 Å", "on_the_relaxed_bare_face": "each element's outermost atom lies at a depth of 0.0 Å for Y and 0.3 Å for Ag", "note": "The lattice lengths are the unstrained crystal's, and the bare levels the strained film's.", "bare_work_function_eV": 3.41}, "fit": "1 cell of YAg(110) on 2 of C(110), with [001] along [001], in 17.9 Å² and 58 atoms; the film is strained by −1.4% and −1.4% in the plane and +1.4% along its normal", "values": {"electron_barrier_eV": 4.19, "hole_barrier_eV": 1.11, "work_of_separation_J_per_m2": 3.34, "shortest_distance_across_A": 2.33, "interface_dipole_eV": -2.13}, "standard_errors": {}, "definitions": {"electron_barrier_eV": "The substrate's conduction edge less the Fermi level.", "hole_barrier_eV": "The Fermi level less the substrate's valence edge.", "work_of_separation_J_per_m2": "The energy to part the interface into two relaxed slabs, with the film still strained.", "shortest_distance_across_A": "The shortest distance between an atom of the substrate and one of the film.", "interface_dipole_eV": "How far joining raises the film's levels against the substrate's, from where a common vacuum level puts them."}, "search": ["the learned potential PET-MAD, with D3's dispersion, relaxed 32 placings, and has a work of separation of 3.73 J/m² for this one", "C ends, before relaxing and in one cell of its face, in C₂, C₂ at 1.3 Å, C₂ at 2.5 Å", "YAg ends, before relaxing and in one cell of its face, in YAg, YAg at 2.6 Å", "the far face of C, away from the interface, is capped with hydrogen, which the count of atoms includes"], "other_endings": [], "bonding": "shortest distance across 2.33 Å (Ag–C, the film's atom first); contacts within 1.17 times their covalent radii and 0.7 Å of both atoms' shortest: Ag–C 5.6 per nm² at 2.33 Å, Y–C 22.3 per nm² at 2.43–2.54 Å", "structure": {"cell_A": [[0.0, 3.559, 0.0], [-5.033, 0.0, 0.0], [0.0, 0.0, 40.32]], "symbols": "C C C C C C C C C C C C C C C C C C C C C C H H C C C C C C C C C C C C C C C C C C C C C C H H Y Ag Y Ag Y Ag Y Ag Y Ag", "substrate_atoms": 48, "positions_from_the_learned_potential_A": [[-1.26, 2.65, 8.13], [-2.52, 1.8, 8.13], [-2.52, 0.89, 9.36], [-1.26, 0.0, 9.36], [-1.26, 2.67, 10.61], [-2.52, 1.78, 10.61], [-2.52, 0.89, 11.87], [-1.26, 0.0, 11.87], [-1.26, 2.67, 13.13], [-2.52, 1.78, 13.13], [-2.52, 0.89, 14.38], [-1.26, 0.0, 14.38], [-1.26, 2.67, 15.64], [-2.52, 1.78, 15.64], [-2.52, 0.89, 16.9], [-1.26, 0.0, 16.9], [-1.26, 2.67, 18.15], [-2.52, 1.78, 18.16], [-2.52, 0.86, 19.44], [-1.26, 0.01, 19.42], [-1.26, 2.62, 20.63], [-2.52, 1.88, 20.58], [-1.26, 3.25, 7.22], [-2.52, 1.2, 7.22], [-3.77, 2.65, 8.13], [-0.0, 1.8, 8.13], [-0.0, 0.89, 9.36], [-3.78, 0.0, 9.36], [-3.78, 2.67, 10.61], [-5.03, 1.78, 10.61], [0.0, 0.89, 11.87], [-3.77, 0.0, 11.87], [-3.77, 2.67, 13.13], [0.0, 1.78, 13.13], [0.0, 0.89, 14.38], [-3.77, 0.0, 14.38], [-3.77, 2.67, 15.64], [0.0, 1.78, 15.64], [0.0, 0.89, 16.9], [-3.77, 0.0, 16.9], [-3.77, 2.67, 18.15], [-0.0, 1.78, 18.16], [-0.0, 0.87, 19.42], [-3.78, 0.01, 19.42], [-3.78, 2.62, 20.63], [-0.0, 1.79, 20.67], [-3.78, 3.25, 7.22], [-0.0, 1.2, 7.22], [-0.0, 3.52, 33.1], [-2.52, 1.74, 32.84], [-2.52, 3.51, 30.47], [-0.0, 1.73, 30.58], [-5.03, 3.51, 27.91], [-2.52, 1.73, 27.91], [-2.52, 3.51, 25.37], [-0.0, 1.73, 25.18], [-0.0, 3.48, 22.49], [-2.52, 1.69, 22.96]], "relaxed_positions_A": [[-1.26, 2.65, 8.13], [-2.52, 1.8, 8.13], [-2.52, 0.89, 9.36], [-1.26, 0.0, 9.36], [-1.26, 2.67, 10.61], [-2.52, 1.78, 10.61], [-2.52, 0.89, 11.87], [-1.26, 0.0, 11.87], [-1.26, 2.67, 13.13], [-2.52, 1.78, 13.13], [-2.52, 0.89, 14.38], [-1.26, 0.0, 14.38], [-1.26, 2.67, 15.64], [-2.52, 1.78, 15.64], [-2.52, 0.89, 16.9], [-1.26, 0.0, 16.9], [-1.26, 2.67, 18.15], [-2.52, 1.78, 18.16], [-2.52, 0.86, 19.44], [-1.26, 0.01, 19.43], [-1.26, 2.6, 20.59], [-2.52, 1.85, 20.62], [-1.26, 3.25, 7.22], [-2.52, 1.2, 7.22], [-3.77, 2.65, 8.13], [-0.0, 1.8, 8.13], [-0.0, 0.89, 9.36], [-3.78, 0.0, 9.36], [-3.78, 2.67, 10.61], [-5.03, 1.78, 10.61], [0.0, 0.89, 11.87], [-3.77, 0.0, 11.87], [-3.77, 2.67, 13.13], [0.0, 1.78, 13.13], [0.0, 0.89, 14.38], [-3.77, 0.0, 14.38], [-3.77, 2.67, 15.64], [0.0, 1.78, 15.64], [0.0, 0.89, 16.9], [-3.77, 0.0, 16.9], [-3.77, 2.67, 18.15], [0.0, 1.78, 18.16], [0.0, 0.88, 19.42], [-3.77, 0.01, 19.43], [-3.77, 2.6, 20.59], [-0.0, 1.81, 20.67], [-3.78, 3.25, 7.22], [-0.0, 1.2, 7.22], [-0.01, 3.55, 33.09], [-2.53, 1.77, 32.83], [-2.52, 3.54, 30.45], [-0.01, 1.77, 30.57], [-5.04, 3.54, 27.89], [-2.52, 1.76, 27.89], [-2.52, 3.54, 25.36], [-0.0, 1.77, 25.23], [-0.0, 3.55, 22.43], [-2.52, 1.66, 22.94]], "largest_force_eV_per_A": 0.03}, "spins_of_the_dangling_bonds": ["from a start with alternating spins, and in our DFT code's spheres, the 4 atoms with dangling bonds on C's joining face keep 0.26 µB, of both signs, when it's bare, and next to none in the joined cell", "spin on the dangling bonds of its joining face lowers C's bare slab by 0.33 J/m², once it's relaxed again", "starting the dangling bonds with spin lowers the joined cell by next to nothing"], "notes_on_the_results": {"warnings": ["Alone, the slab of C has states deep in its gap, as a face that isn't fully reconstructed does. Its bare levels, the dipole and the work may therefore be far from a real surface's, and so may the line-up where the crystals hardly bond.", "The dangling bonds' spins were started only in the collinear ways that the method names, on structures that were found without them. r²SCAN often favours magnetism too much, and the real face may have none."]}, "run_times": ["structure search with the learned potential PET-MAD and D3 (58 atoms): 160 s on 16 vCPUs (AMD EPYC).", "r²SCAN+rVV10 potentials and edges of a bulk crystal in our DFT code (2 atoms): 7 s on 16 vCPUs (AMD EPYC).", "HSE06 band edges of a bulk crystal in our DFT code (2 atoms): 4 s on 16 vCPUs (AMD EPYC).", "r²SCAN+rVV10 relaxation of a slab in our DFT code, 3 runs (10 to 58 atoms): 22 to 68 s each on 16 vCPUs (AMD EPYC, Intel Xeon).", "r²SCAN+rVV10 single point of a slab in our DFT code, 3 runs (10 to 58 atoms): 17 to 57 s each on 16 vCPUs (Intel Xeon).", "r²SCAN+rVV10 single point of a slab, from further starts of its spins, in our DFT code, 3 runs (48 to 58 atoms): 51 to 80 s each on 16 vCPUs (AMD EPYC, Intel Xeon).", "r²SCAN+rVV10 relaxation of a slab, from further starts of its spins, in our DFT code (48 atoms): 179 s on 16 vCPUs (Intel Xeon).", "HSE06 band edges of C, at listed points and over the zone, in our DFT code (2 atoms): 6 s on 16 vCPUs (AMD EPYC)."]}